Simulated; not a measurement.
{"property": "ideal compressive strength", "host": "RuSi", "host_structure": "B2", "load": "compression along [1 1 0]", "series": ["Ideal strengths of B2 RuSi", "The ideal strength of B2 crystals in compression along [1 1 0]"], "definition": "The crystal is shortened along [1 1 0], which is z, with its atoms and the other five stresses relaxed. The stress and strain along z count as positive in compression. The x axis is along [0 0 1]. The ideal strength is the first peak of the true stress against the engineering strain, along a path that keeps the cell's periodicity and the symmetry that the load leaves. It is an upper bound for a crystal with no defects, and real ones usually fail far below it.", "method": "r²SCAN, PBEsol and RPBE each relaxed the crystal and followed its own path, in VASP 6.6.1 (a patched build), in a cell of 2 atoms with 6,750 k-points and Methfessel–Paxton smearing of 0.2 eV. All values are from plane waves to 600 eV and the PAW datasets Ru_sv_GW and Si. Stresses were corrected for the basis's Pulay stress. An optimiser of ours relaxed whatever the load's symmetry leaves free, until what was left should change the stress by about 1% or 0.02 GPa, though a point, even the peak, can be some 6% high where the crystal is about to give way. The highest point was then nudged, within that symmetry, and relaxed again more tightly. A fall of under 2% or 0.12 GPa isn't counted as a peak. The peak is the highest calculated point, so its strain can be off by half a step, and its stress can be about 2% low. The runs had no spin. r²SCAN's path was tested near its highest stress, and further back if it was unstable there. The test took the phonons by finite displacements (Phonopy), at the 16 wavevectors of a supercell of 32 atoms with 216 k-points, and long waves in every direction from the elastic constants under that stress. It misses instabilities at other wavevectors, and any that has healed by that strain. Wavevectors are in the conventional cell's reciprocal vectors. A long wave's stiffness isn't given where a phonon at Γ is imaginary. There is no spin–orbit coupling, zero-point motion or temperature.", "known_errors": "Values of this sort haven't been checked against measurements. In a sample of cases, a finer k-mesh with less smearing moved most peaks by under 1%, but several metals' by up to 7%. Where a curve pauses, the mesh can also decide whether that pause counts as the first peak, and so change the value severalfold. Single points in a second code, our DFT code, on the same structures gave most peak stresses within 2%, and all over 1 GPa within 6%. A metal's first slope is less certain than its peak. ", "doubts": ["Some of these results are doubtful; see the notes after them."], "peak_stress_GPa": {"r2SCAN": 42.5, "PBEsol": 41.3, "RPBE": 37.2}, "agreement": "The methods span 5.3 GPa, or 13% of their mean size.", "strain_at_the_peak_percent": {"r2SCAN": 12.9, "PBEsol": 12.9, "RPBE": 13.1}, "how_the_path_ends": {"r2SCAN, PBEsol and RPBE": "The stress passes through a smooth peak."}, "earlier_instability": "In r²SCAN the path becomes unstable at about 8.1% strain and 30.5 GPa, which is 72% of its highest stress, by a soft phonon at Γ. Beyond that the crystal would leave this path. It may fail there, or turn into a less symmetric form that carries more, which wasn't followed.", "peak_stress_over_modulus_under_this_load_r2SCAN": 0.176, "unstrained_crystal": {"space_group": "Pm-3m (221)", "conventional_cell_to_which_the_indices_refer": {"r2SCAN": {"a_ang": 2.913}, "PBEsol": {"a_ang": 2.911}, "RPBE": {"a_ang": 2.948}}, "modulus_under_this_load_from_the_elastic_constants_r2SCAN_GPa": 241, "the_same_from_a_parabola_through_the_path's_first_three_points_r2SCAN_GPa": 228, "structure_r2SCAN": {"cell_ang": [[0.0, 2.06, 2.06], [0.0, -2.06, 2.06], [2.913, 0.0, 0.0]], "atoms_ang": ["Ru 0.000 0.000 0.000", "Si 1.457 0.000 2.060"]}}, "path_r2SCAN": {"columns": ["strain_percent", "stress_GPa", "energy_meV_per_atom", "volume_change_percent", "strain_along_x_percent", "strain_along_y_percent", "the_Ru–Ru_bond_that_stretches_most_ang"], "rows": ["0.0 | 0.0 | 0.0 | 0.0 | 0.0 | 0.0 | 2.913", "0.8 | 1.98 | 0.6 | -0.2 | 0.1 | 0.5 | 2.916", "2.0 | 5.57 | 4.1 | -0.6 | 0.3 | 1.2 | 2.921", "4.0 | 12.9 | 18.5 | -1.1 | 0.7 | 2.3 | 2.934", "6.0 | 21.0 | 45.5 | -1.6 | 1.3 | 3.4 | 2.951", "8.0 | 29.9 | 86.8 | -2.0 | 2.0 | 4.5 | 2.971", "10.0 | 37.8 | 143.1 | -2.1 | 3.2 | 5.4 | 3.006", "12.0 | 42.3 | 211.5 | -1.9 | 5.2 | 5.9 | 3.065", "12.9 | 42.5 | 243.8 | -1.6 | 6.4 | 6.1 | 3.101", "14.0 | 42.2 | 285.4 | -1.3 | 8.1 | 6.3 | 3.148", "16.0 | 38.2 | 358.3 | -0.2 | 11.4 | 6.7 | 3.245"]}, "tests_of_stability_r2SCAN": {"columns": ["strain_percent", "lowest_phonon", "stiffness_of_the_softest_long_wave_GPa"], "rows": ["8.0 | 0.92 THz at Γ | 80.8", "10.0 | 3.25i THz at Γ | –", "12.0 | 4.46i THz at Γ | –"]}, "path_PBEsol_strain_percent_and_stress_GPa": "0.0 0.03; 0.8 2.02; 2.0 5.56; 4.0 12.8; 6.0 20.8; 8.0 29.4; 10.0 37.0; 12.0 41.2; 12.9 41.3; 14.0 41.0; 16.0 36.7", "path_RPBE_strain_percent_and_stress_GPa": "0.0 -0.01; 0.8 1.72; 2.0 4.68; 4.0 10.8; 6.0 18.0; 8.0 25.6; 10.0 32.6; 12.0 36.9; 13.1 37.2; 13.6 37.1; 14.0 36.7; 14.5 36.2; 15.0 35.2; 16.0 33.1", "at_the_highest_stress_r2SCAN": {"space_group": "Cmmm (65)", "stresses_xx_yy_zz_yz_xz_xy_GPa_tension_positive": [0.0, 0.01, -42.5, 0.0, 0.0, 0.0], "bonds_in_the_cell_with_their_lengths_unstrained_and_here_ang": ["1 Ru–Ru: 2.91 to 3.10", "1 Si–Si: 2.91 to 3.10", "4 Ru–Si: 2.52 to 2.68", "2 Ru–Ru: 2.91 to 2.83", "2 Si–Si: 2.91 to 2.83", "4 Ru–Si: 2.52 to 2.37"], "structure": {"cell_ang": [[0.0, 2.185, 1.795], [0.0, -2.185, 1.795], [3.101, 0.0, 0.0]], "atoms_ang": ["Ru 0.000 0.000 0.000", "Si 1.550 0.000 1.795"]}}, "notes_on_the_results": {"doubts": ["At the highest stress, r²SCAN has a state with moments of up to 0.11 μB that is 1.0 meV an atom lower. On the same structure its stress is about 41.6 GPa, against 42.5 without spin."]}, "run_times": ["r²SCAN relaxation of the crystal, in VASP (2 atoms): 210 s on 16 vCPUs (AMD EPYC).", "r²SCAN relaxations along the path, in VASP (2 atoms): 1,122 s on 16 vCPUs (AMD EPYC).", "r²SCAN single point at the peak, and a trial of moments, in VASP (2 atoms): 222 s on 16 vCPUs (AMD EPYC).", "r²SCAN phonons and stiffness of the unstrained crystal, in VASP (32 atoms): 1,200 s on 32 vCPUs (AMD EPYC).", "r²SCAN phonons and stiffness of the strained crystal, in VASP, 3 runs (32 atoms): 3,228 to 4,488 s each on 32 vCPUs (AMD EPYC, Intel Xeon).", "PBEsol relaxation of the crystal, in VASP (2 atoms): 18 s on 16 vCPUs (AMD EPYC).", "PBEsol relaxations along the path, in VASP (2 atoms): 348 s on 16 vCPUs (AMD EPYC).", "RPBE relaxation of the crystal, in VASP (2 atoms): 32 s on 16 vCPUs (AMD EPYC).", "RPBE relaxations along the path, in VASP (2 atoms): 495 s on 16 vCPUs (AMD EPYC)."]}